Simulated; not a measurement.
{"formula": "Sc3Zn7Ga4", "space_group": "C2/m", "property": "Bader charges", "method": {"name": "r²SCAN, with Bader's analysis of the density", "program": "our DFT code", "known_error": "In our tests on over 100 crystals, our DFT code's and VASP's mean charges of an element differed by 0.01 e in the median, and by about 0.3 e at most, in perchlorates, where our DFT code's match a calculation with all the electrons."}, "notes": ["Sites are numbered by element in the order of the structure's list, and are given only where an element's atoms differ by 0.05 e or more.", "A Bader charge is not an oxidation state: in a salt it's usually smaller, and in an alloy it also counts how the atoms share the space.", "Our own script averages the atoms' charges, and gives any maximum of the density on a bond between two like atoms of a non-metal or metalloid to those atoms.", "Electrons between the atoms, as in an electride, count as an atom's unless the density has a maximum there."], "values": {"mean_charges_e": {"Sc": 1.52, "Zn": -0.3, "Ga": -0.61}, "charges_of_unlike_sites_e": {"Zn1": -0.19, "Zn2": -0.3, "Zn3": -0.46, "Zn4": -0.2, "Ga1": -0.5, "Ga2": -0.72}, "mean_basin_volumes_Å3": {"Sc": 12.1, "Zn": 16.3, "Ga": 19.4}}, "structure": {"cell": {"a": 15.128, "b": 4.079, "c": 9.305, "beta": 127.6}, "sites": [["Sc", "2a", 0, 0, 0], ["Sc", "4i", 0.2956, 0, 0.2936], ["Zn", "2c", 0, 0, 0.5], ["Zn", "4i", 0.1469, 0, 0.4293], ["Zn", "4i", 0.3489, 0, 0.9842], ["Zn", "4i", 0.497, 0, 0.6763], ["Ga", "4i", 0.1417, 0, 0.8571], ["Ga", "4i", 0.3499, 0, 0.7248]], "relaxed_in": "r²SCAN", "starting_structure": "a guess, made by putting other elements into another crystal's structure, and relaxing or resizing it with learned potentials"}, "ground_state": {"method": "r²SCAN", "program": "our DFT code", "energy_above_hull_meV_per_atom": 7, "magnetic_order": "none"}, "run_times": {"this_property": ["Our DFT code, r²SCAN single point with Bader charges (14 atoms, 432 k-points): 25 s on 16 vCPUs (AMD EPYC)."]}}